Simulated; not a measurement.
{"formula": "Pb6Sb2O13", "space_group": "Imm2", "property": "Bader charges", "method": {"name": "r²SCAN, with Bader's analysis of the density", "program": "our DFT code", "known_error": "In our tests on over 100 crystals, our DFT code's and VASP's mean charges of an element differed by 0.01 e in the median, and by about 0.3 e at most, in perchlorates, where our DFT code's match a calculation with all the electrons."}, "notes": ["Sites are numbered by element in the order of the structure's list, and are given only where an element's atoms differ by 0.05 e or more.", "A Bader charge is not an oxidation state: in a salt it's usually smaller, and in an alloy it also counts how the atoms share the space.", "Our own script averages the atoms' charges, and gives any maximum of the density on a bond between two like atoms of a non-metal or metalloid to those atoms.", "The values leave out spin–orbit coupling.", "The remaining notes are on the crystal's structure and ground state.", "The gap in r²SCAN is typically 20 to 30% too narrow, by our tests."], "structure": {"cell": {"a": 7.583, "b": 7.647, "c": 10.816}, "sites": [["Pb", "4c", 0.2499, 0, 0], ["Pb", "4c", 0.2528, 0, 0.4992], ["Pb", "4d", 0, 0.2466, 0.7467], ["Sb", "4d", 0, 0.2506, 0.2513], ["O", "2a", 0, 0, 0.3094], ["O", "2a", 0, 0, 0.6165], ["O", "2a", 0, 0, 0.9081], ["O", "2b", 0, 0.5, 0.1942], ["O", "2b", 0, 0.5, 0.589], ["O", "8e", 0.1893, 0.2866, 0.3743], ["O", "8e", 0.192, 0.2149, 0.1283]], "relaxed_in": "r²SCAN", "starting_structure": "a guess, made by putting other elements into another crystal's structure, and relaxing or resizing it with learned potentials"}, "values": {"mean_charges_e": {"Pb": 1.66, "Sb": 3.07, "O": -1.24}, "charges_of_unlike_sites_e": {"Pb1": 2.19, "Pb2": 1.39, "Pb3": 1.4, "O1": -1.31, "O2": -1.21, "O3": -1.15, "O4": -1.32, "O5": -1.16, "O6": -1.25, "O7": -1.24}, "mean_basin_volumes_Å3": {"Pb": 19.4, "Sb": 9.1, "O": 13.8}}, "ground_state": {"method": "r²SCAN", "program": "our DFT code", "energy_above_hull_meV_per_atom": 0, "magnetic_order": "none"}, "run_times": {"this_property": ["Our DFT code, r²SCAN single point with Bader charges (21 atoms, 5×5×5 k-mesh): 98 s on 4 vCPUs (Intel Xeon)."]}}